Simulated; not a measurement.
{"series": "Adsorption of NF3 on bixbyite Y₂O₃(111)", "what_changes": "how the surface is ended", "about": "These values are gathered from the members' own records, and the series may have further members that aren't given here. A pair of members is compared in the methods that have both. The methods disagree on it if two put it in opposite orders, each by more than any stated margin, and it's otherwise too close to tell if one is within that margin. Signs are counted likewise. A percentage is null where the mean size is within the margin. Agreement between methods doesn't show that they're right.", "quantities": [{"quantity": "adsorption energy, in eV", "methods_and_checks": ["Plane-wave PAW DFT, with one adsorbate in a periodic slab's cell. A learned potential proposed the poses, r²SCAN+rVV10 relaxed the best, and the other functionals took its lowest structure, which they relaxed again on metals and left as it was elsewhere, so another form may be lower in them. Each value is for the lowest structure found in which the adsorbate stays whole, counted from the clean slab and the free adsorbate, and is negative for binding. A member that reacted in every start, or in effect in its lowest structure, is missing. Reactions weren't searched for and no barrier was calculated, so a member with no remark on a lower product may be only metastable too. Members can also differ in their cell, as each one's coverage shows, and unlike surfaces in their slab's thickness and in how fully they're ended."], "members": [{"member": "bare bixbyite Y₂O₃(111)", "note": "0.5 per nm²; N bonded to the surface's Y at 2.83 Å; the search also met a lower product of a reaction, at -6.41 eV in r²SCAN+rVV10; its class is unchecked against measurements", "r²SCAN+rVV10": -0.51, "rev-vdW-DF2": -0.37, "RPBE-D3": -0.21, "HSE06-D3": -0.37, "ωB97M-V": -0.47}, {"member": "fluorinated bixbyite Y₂O₃(111), with 3.1 bridging F per nm²", "note": "0.5 per nm²; F bonded to the surface's Y at 2.83 Å; the search also met a lower product of a reaction, at -7.04 eV in r²SCAN+rVV10; its class is unchecked against measurements", "r²SCAN+rVV10": -0.47, "rev-vdW-DF2": -0.33, "RPBE-D3": -0.19, "HSE06-D3": -0.34, "ωB97M-V": -0.44}, {"member": "hydroxylated bixbyite Y₂O₃(111), with 3.1 bridging OH per nm²", "note": "0.5 per nm²; N bonded to the surface's Y at 2.95 Å; the search also met a lower product of a reaction, at -6.78 eV in r²SCAN+rVV10; its class is unchecked against measurements", "r²SCAN+rVV10": -0.45, "rev-vdW-DF2": -0.3, "RPBE-D3": -0.16, "HSE06-D3": -0.3, "ωB97M-V": -0.41}], "agreement": {"margin": 0.05, "all methods": {"on_each_member's_sign": {"agree": 3, "disagree": 0}, "on_each_pair's_order": {"agree": 0, "disagree": 0, "too_close_to_tell": 3}}, "rev-vdW-DF2 against r²SCAN+rVV10": {"on_each_member's_sign": {"agree": 3, "disagree": 0}, "on_each_pair's_order": {"agree": 1, "disagree": 0, "too_close_to_tell": 2}, "mean_difference": 0.143, "mean_absolute_difference_as_percent_of_the_mean_size": 30.1, "mean_absolute_difference_in_changes_between_members_as_percent_of_their_mean_size": null}, "RPBE-D3 against r²SCAN+rVV10": {"on_each_member's_sign": {"agree": 3, "disagree": 0}, "on_each_pair's_order": {"agree": 0, "disagree": 0, "too_close_to_tell": 3}, "mean_difference": 0.29, "mean_absolute_difference_as_percent_of_the_mean_size": 60.8, "mean_absolute_difference_in_changes_between_members_as_percent_of_their_mean_size": null}, "HSE06-D3 against r²SCAN+rVV10": {"on_each_member's_sign": {"agree": 3, "disagree": 0}, "on_each_pair's_order": {"agree": 1, "disagree": 0, "too_close_to_tell": 2}, "mean_difference": 0.14, "mean_absolute_difference_as_percent_of_the_mean_size": 29.4, "mean_absolute_difference_in_changes_between_members_as_percent_of_their_mean_size": null}, "ωB97M-V against r²SCAN+rVV10": {"on_each_member's_sign": {"agree": 3, "disagree": 0}, "on_each_pair's_order": {"agree": 1, "disagree": 0, "too_close_to_tell": 2}, "mean_difference": 0.0367, "mean_absolute_difference_as_percent_of_the_mean_size": 7.7, "mean_absolute_difference_in_changes_between_members_as_percent_of_their_mean_size": null}}}]}